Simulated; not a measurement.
{"formula": "VSbF10", "space_group": "P-1", "property": "orbital make-up of the electronic states", "method": {"name": "r²SCAN+rVV10, with Löwdin's projections of the states", "program": "our DFT code", "known_error": "In our tests on 61 crystals, our DFT code and VASP agreed within 0.05 eV on a centre and 1 point on a share nine times in ten, but another choice of orbitals often changes a share by 10 to 60% of itself, and typically moves a centre by 0.1 eV, or by 0.3 for an early metal's d and 0.7 for a metal's p."}, "notes": ["Our DFT code projects the states on free atoms' orbitals, made orthogonal by Löwdin's method, and our own script averages over energy, so counts and shares are approximate.", "A shell's centre is the mean energy of the middle 80% of its filled states, over all its element's atoms, and its marks are the means around their 10% and 90% points. Its count includes its share of the bonds, so a formally empty shell has one too.", "What a shell has below the lowest energy that is counted, as in the 2s bands of N, O and F, is left out, so its count can be short.", "Energies are from the valence-band top, and states are counted down to −12 eV, or −17 for Sb 5s. A shell may have gaps between its marks, so its centre is a mean and needn't be a level. Weight in a distant band can pull a mark far out, and the centre too.", "The shares of the highest filled and the lowest empty state are means over any states that are degenerate with them. Those within 0.3 eV can differ, since a flatter band nearby can outweigh that state.", "The rest of the states lies in shells that aren't named, such as most elements' outer s, or in no orbital, as between the atoms. Most metals' empty p shells aren't projected on, so their neighbours' counts and shares take in part of that weight.", "These states are calculated without spin–orbit coupling, which would split Sb 5p.", "The remaining notes are on the crystal's structure and ground state.", "The gap of a halide in r²SCAN+rVV10 is typically 25 to 35% too narrow, by our tests."], "caution": "The crystal's structure or ground state is in some doubt; see the notes after the results.", "structure": {"cell": {"a": 5.493, "b": 7.071, "c": 9.345, "alpha": 84.1, "beta": 73.52, "gamma": 80.49}, "sites": [["V", "2i", 0.1543, 0.3897, 0.2385], ["Sb", "2i", 0.4564, 0.2426, 0.6972], ["F", "2i", -0.0107, 0.2687, 0.162], ["F", "2i", 0.0909, 0.2804, 0.4141], ["F", "2i", 0.1622, 0.5928, 0.1208], ["F", "2i", 0.2202, 0.0709, 0.7391], ["F", "2i", 0.1941, 0.4514, 0.6556], ["F", "2i", 0.276, 0.9357, 0.2644], ["F", "2i", 0.3155, 0.5578, 0.3474], ["F", "2i", 0.3511, 0.3269, 0.892], ["F", "2i", 0.455, 0.2809, 0.1666], ["F", "2i", 0.4407, 0.7886, 0.5079]], "relaxed_in": "r²SCAN+rVV10", "starting_structure": "a guess, made by putting other elements into another crystal's structure, and relaxing or resizing it with learned potentials"}, "values": {"filled_shells": {"V 3d": {"electrons_per_atom": 2.6, "centre_eV": -3.98, "lower_mark_eV": -4.6, "upper_mark_eV": -3.0}, "Sb 5s": {"electrons_per_atom": 0.6, "centre_eV": -6.79, "lower_mark_eV": -6.9, "upper_mark_eV": -5.2}, "Sb 5p": {"electrons_per_atom": 0.8, "centre_eV": -3.36, "lower_mark_eV": -4.5, "upper_mark_eV": -1.6}, "F 2p": {"electrons_per_atom": 5.5, "centre_eV": -1.89, "lower_mark_eV": -4.1, "upper_mark_eV": -0.3}}, "shares_within_0.3_eV_of_the_valence_band_top_percent": {"F 2p": 99}, "shares_within_0.3_eV_of_the_conduction_band_bottom_percent": {"V 3d": 74, "F 2p": 24, "the rest": 2}, "shares_of_the_highest_filled_state_percent": {"F 2p": 99, "the rest": 1}, "shares_of_the_lowest_empty_state_percent": {"V 3d": 74, "F 2p": 23, "the rest": 2}}, "ground_state": {"method": "r²SCAN+rVV10", "program": "our DFT code", "energy_above_hull_meV_per_atom": 0, "magnetic_order": "none"}, "notes_on_the_results": {"notes": ["The remaining notes are on the crystal's structure and ground state.", "The crystal's relaxation moved far from the starting structure."]}, "run_times": {"this_property": ["Our DFT code, r²SCAN+rVV10 single point with density of states (24 atoms, 60 k-points, 616-point k-mesh for the density of states): 56 s on 16 vCPUs (AMD EPYC)."]}}